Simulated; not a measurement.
{"reaction": "Hf(CH3)2Cp2 + SiH(OSiH3)3 → HfH(CH3)Cp2 + Si(CH3)(OSiH3)3", "site": "SiH(OSiH3)3 stands for a hydride. The surface is silica.", "what": "Exchange. It breaks Hf–C and Si–H, and makes Hf–H and Si–C.", "abbreviations": {"Cp": "cyclopentadienyl, C5H5"}, "about": "In area-selective deposition, unwanted growth often starts at a few sites or flaws of the surface that should stay bare. This is one first reaction at such a site, of a precursor, a fragment of one, an inhibitor, a co-reactant or a by-product. The second reactant is a small molecule that stands for one site of a surface, and its other groups only cap the bonds that would go on into the solid. It's free in the gas, so it lacks the solid's stiffness, crowding and neighbouring sites, and a cap that bends round and binds can set a value or a trend. Each molecule is taken as a monomer, though some dimerise, as many of Al's do. The entropies and rates are those of two free molecules, so they don't give a chance of sticking to a surface. The reaction was listed by rule, so the same pair may react faster in another way, and its molecules may never have been made. A complex may be held by a cap, and needn't be the lowest. Formulas show which atoms were joined at the start, and no multiple bonds.", "method": {"program": "PySCF 2.15.1, in Gaussian basis sets with density fitting. Elements beyond Kr have scalar-relativistic core potentials, and lighter ones no relativity.", "search": "The learned potential OrbMol-v2 searched each molecule's shapes, conformers and spins. It sought the path from random guesses with the bonds half made, and by drawing the free molecules together, and followed each saddle down on both sides. Isomers of one complex are taken to interconvert freely.", "structures": "The lowest few forms of each molecule and the lowest path's saddles were relaxed in ωB97X-D3(BJ), in def2-TZVP with def2-SVP on C and H. So were that path's intermediates, and the reactants' complex and the deepest one where the potential binds them by over 34 kJ/mol, in one whole spin. That functional also gave the harmonic vibrations (by finite differences), the dipoles, the Mayer bond orders and the Hirshfeld charges, whose free atoms are spherical, spin-restricted Hartree–Fock ones.", "energies": "Single points on those structures in def2-TZVPD, with no counterpoise correction. ωB97M-V is the main method, and each molecule has the spin that is lowest in it. Open shells are unrestricted, and so is a singlet saddle, pair's complex or molecule with a partly filled d shell, where ωB97X-D3(BJ) finds that lower. Those states were tested for stability only in that functional, from which the others start. The d⁰ molecules of Cr, Ru and Os were tested too, unless a doubt says otherwise, but are taken as open shells only where all four functionals prefer that by 8 kJ/mol or more, since exact exchange favours it. Other singlet molecules are restricted and untested. r²SCAN has no exact exchange, and usually puts barriers too low. Spin–orbit coupling is left out, but for the levels of free O, OH and halogen atoms, which are from separate first-order PBE0 runs in our DFT code.", "thermal_terms": "Ideal gases at 1 bar, of rigid rotors with unscaled harmonic vibrations, each in one conformer. The entropy of modes under about 100 cm⁻¹ is damped by Grimme's formula. All the methods share these terms.", "rates": "Transition-state theory from the free reactants over each saddle, with Eckart's tunnelling. That is in series with their meeting, as hard spheres 5 Å across, and with the products' parting, by detailed balance with such a meeting (or for a single product, with its falling apart at kT/h). They're forward rates, in the limit of high pressure, with any complex in a steady state. An error of 10 kJ/mol changes one eightfold at 300 °C. The shared entropies' error can be tenfold too, and isn't in the spread."}, "known_errors": ["Against measurements on small molecules, ωB97M-V missed three of our five marks. Its reaction enthalpies are off by 7 kJ/mol on average (8%) in 27 cases with no transition metal, which passed, and by 20 (24%) in 14 with one, which missed. Its 16 rates of abstraction are off threefold on average, which passed. Its 12 other rates are off twentyfold, and their changes between like cases by 106%, which missed. The worst are its only two of transition metals: Ti(NMe2)4 with NH3 is ten million times too slow, for no known reason, and Fe(CO)4 with H2, which changes spin, 20,000 times too fast. Its 20 activation energies are off by 7 kJ/mol (42%), which missed. In that order CCSD(T), which lacks that Ti case, is off by 6%, 16%, elevenfold, eightfold and 21%. Four more cases have no calculated rate. Nearly all the rates are of silanes and germanes, and none is of Mo, W, Ru, Rh or Ir, nor of an exchange between centres, a silylation, an addition to an oxo or a transfer of O.", "In 47 random cases with a rate, most of them small, a separate search from other random starts gave one over ten times higher in 1 (2%), by 300,000 times, and over ten times lower in 2.", "DFT refines only the potential's lowest saddle for a stage, unless that fails. ", "No site's model was checked against a measurement on a surface. So a small difference between two sites may be chance."], "molecules": {"Hf(CH3)2Cp2": {"spin": "singlet", "reacting_bonds": ["Hf–C 2.25 Å, order 1.07"], "charges_e": ["Hf +0.53"], "dipole_D": 1.9, "symmetry_number": 2}, "SiH(OSiH3)3": {"spin": "singlet", "reacting_bonds": ["Si–H 1.47 Å, order 0.97"], "charges_e": ["Si +0.56"], "dipole_D": 0.9, "symmetry_number": 3}, "HfH(CH3)Cp2": {"spin": "singlet", "reacting_bonds": ["Hf–H 1.86 Å, order 0.96"], "charges_e": ["Hf +0.47"], "dipole_D": 2.21, "symmetry_number": 1}, "Si(CH3)(OSiH3)3": {"spin": "singlet", "reacting_bonds": ["Si–C 1.84 Å, order 1.22"], "charges_e": ["Si +0.57"], "dipole_D": 0.15, "symmetry_number": 3}}, "reaction_enthalpy_at_298_K_kJ_mol": {"ωB97M-V": -30.4, "PW6B95-D3(BJ)": -28.5, "PBE0-D3(BJ)": -32.1, "r²SCAN-D4": -30.2, "range": "3.6 kJ/mol, 12% of their mean size", "signs": "agree"}, "of_which_zero_point_kJ_mol": -1.7, "reaction_entropy_at_298_K_J_mol_K": 6.6, "ωB97M-V_reaction_free_energy_at_1_bar_kJ_mol": {"100 °C": -32.8, "200 °C": -33.5, "300 °C": -34.1, "400 °C": -34.7}, "paths": [{"whole_spin": "singlet", "tries": 272, "path": "The lowest found. A lower one may exist.", "stages": [{"imaginary_mode_cm-1": "132i", "enthalpy_over_the_free_reactants_at_298_K_kJ_mol": {"ωB97M-V": 63.0, "PW6B95-D3(BJ)": 48.6, "PBE0-D3(BJ)": 57.5, "r²SCAN-D4": 65.6, "range": "17.0 kJ/mol, 29% of their mean size", "signs": "agree"}, "of_which_zero_point_kJ_mol": 13.9, "entropy_at_298_K_J_mol_K": -233.0, "parting": ["Hf–C 2.38 Å, order 0.74", "Si–H 1.48 Å, order 0.67"], "forming": ["Hf–H 2.02 Å, order 0.25", "Si–C 2.48 Å, order 0.33"], "other_bonds_between_the_two": ["Hf–Si 3.09 Å, order 0.22"], "charge_on_the_first_reactants_atoms_e": 0.13, "structure_Å": "Hf 0.00 0.00 0.00; C -0.28 -2.04 1.18; H -0.99 -1.63 1.91; H 0.22 -2.83 1.76; H -0.88 -2.57 0.42; C -2.28 -0.24 0.08; H -2.80 0.65 -0.33; H -2.62 -1.11 -0.51; H -2.66 -0.38 1.10; C 0.29 1.00 -2.29; H 0.26 2.08 -2.39; C -0.80 0.12 -2.40; H -1.84 0.40 -2.58; C -0.32 -1.21 -2.21; H -0.93 -2.11 -2.22; C 1.07 -1.14 -2.00; H 1.73 -1.99 -1.83; C 1.45 0.23 -2.02; H 2.47 0.60 -1.89; C 0.25 1.02 2.30; H 0.20 0.36 3.16; C 1.43 1.37 1.59; H 2.45 1.05 1.83; C 1.07 2.22 0.52; H 1.75 2.66 -0.21; C -0.34 2.40 0.57; H -0.94 3.01 -0.12; C -0.84 1.68 1.68; H -1.88 1.62 1.99; Si 4.97 -1.96 0.08; H 4.48 -1.79 -1.31; H 6.17 -1.10 0.28; H 5.35 -3.38 0.28; O 3.83 -1.48 1.15; Si 2.19 -1.83 1.19; H 1.88 -0.67 0.33; O 2.19 -3.27 0.43; Si 1.35 -4.59 -0.05; H 2.33 -5.57 -0.58; H 0.39 -4.23 -1.13; H 0.61 -5.19 1.08; O 1.95 -1.75 2.80; Si 3.07 -1.47 3.98; H 4.13 -2.51 3.98; H 2.33 -1.52 5.27; H 3.68 -0.12 3.83"}], "lowest_complexes_found": [{"what": "the products' complex", "enthalpy_over_the_free_reactants_at_298_K_kJ_mol": {"ωB97M-V": -66.2, "PW6B95-D3(BJ)": -72.0, "PBE0-D3(BJ)": -65.4, "r²SCAN-D4": -56.6, "range": "15.4 kJ/mol, 24% of their mean size", "signs": "agree"}, "entropy_at_298_K_J_mol_K": -189.5, "parting": ["Hf–C 4.37 Å, order 0.00", "Si–H 3.02 Å, order 0.03"], "forming": ["Hf–H 1.86 Å, order 0.88", "Si–C 1.84 Å, order 1.20"], "charge_on_the_first_reactants_atoms_e": 0.18}]}], "rates": {"°C": [100, 200, 300, 400], "log10_rate_constant_cm3_per_molecule_and_s": {"ωB97M-V": [-27.4, -25.3, -24.0, -23.0], "PW6B95-D3(BJ)": [-25.4, -23.8, -22.7, -21.9], "PBE0-D3(BJ)": [-26.6, -24.7, -23.5, -22.6], "r²SCAN-D4": [-27.8, -25.6, -24.2, -23.2], "range": [2.4, 1.8, 1.5, 1.3]}, "ωB97M-V_log10_chance_per_collision": [-17.7, -15.7, -14.4, -13.4], "ωB97M-V_limited_at_300_°C_by": "a saddle", "ωB97M-V_tunnelling_factor_at_the_highest_saddle": [1.0, 1.0, 1.0, 1.0]}, "run_times": ["search over shapes, conformers and spins, with the learned potential OrbMol-v2, 2 runs (26 to 29 atoms): 106 to 193 s each on 16 vCPUs (AMD EPYC, Intel Xeon).", "ωB97X-D3(BJ) relaxations and vibrations, and single points in four functionals, in PySCF, 3 runs (17 to 29 atoms): 1,118 to 4,411 s each on 8 vCPUs (AMD EPYC).", "search over shapes, conformers and spins, with the learned potential OrbMol-v2, 2 runs (17 to 20 atoms): 73 to 109 s each on 4 vCPUs (AMD EPYC).", "ωB97X-D3(BJ) relaxations and vibrations, and single points in four functionals, in PySCF (20 atoms): 697 s on 16 vCPUs (AMD EPYC).", "search for a reaction's path, with the learned potential OrbMol-v2 (46 atoms): 2,947 s on 16 vCPUs (Intel Xeon).", "ωB97X-D3(BJ) saddle search and vibrations, and single points in four functionals, in PySCF (46 atoms): 15,917 s on 32 vCPUs (Intel Xeon).", "ωB97X-D3(BJ) relaxation of a complex, its vibrations, and single points in four functionals, in PySCF (46 atoms): 18,437 s on 32 vCPUs (AMD EPYC).", "search for a reaction's path, with the learned potential OrbMol-v2 (46 atoms): 4,451 s on 32 vCPUs (AMD EPYC)."]}